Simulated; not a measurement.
{"series": "Wet etching by HF₂⁻, with 1 further water molecule: MH–H with two M′H₃ groups", "what_changes": "the elements M and M′", "about": "These values are gathered from the members' own records, and the series may have further members that aren't given here. A pair of members is compared in the methods that have both. The methods disagree on it if two put it in opposite orders, each by more than any stated margin, and it's otherwise too close to tell if one is within that margin. Signs are counted likewise. A percentage is null where the mean size is within the margin. Agreement between methods doesn't show that they're right.", "quantities": [{"quantity": "the free-energy barrier at 25 °C, in kJ/mol, as the largest rise from the separate reactants, their complex or an intermediate", "methods_and_checks": ["Each cluster is a free molecule, whose name gives the bond that breaks after a dash, or as atoms 1 and 2 of its SMILES, and one step's rate isn't a film's etch rate. The functionals' values are def2-TZVPD single points by PySCF 2.15.1, in SMD water unless another continuum is named, on B3LYP-D4's structures, which a learned potential proposed, and with B3LYP-D4's vibrations. Any CCSD(T) is Psi4 1.11's DLPNO, with MP2's correction to the basis limit and ωB97M-V's solvation. The separate reactants are the cluster alone, and the etchant with its waters, each at 1 mol/L but for water, which is pure. Every method's barrier is along the path whose top is the lowest found by ωB97M-V, though it may start from a minimum beside that path, and every method's highest free energy is on that same path, which needn't be the lowest by the other methods. These calculations missed their check against measurements. ωB97M-V's barriers are 13 kJ/mol (17%) off on average for molecules in water, and order 49 of 53 clearly different pairs rightly, but its differences are about as far off as the measured ones are large. Against films' etch rates it's 27 kJ/mol (30%) off for Si, Ge and their compounds, and 44 (54%) too low for metals' oxides. It orders only 24 of 35 clear pairs of films rightly, and wrongly makes nitride faster than silica in dilute HF, and Ge slower than Si in H₂O₂.", "The continuum alone hydrates a small ion too weakly, so with few waters the separate reactants lie too high, by tens of kJ/mol where there are none, and the levels above them are too low. The barrier can still be much higher, with so little water to carry a proton or hydrate the group that leaves."], "members": [{"member": "SiH(SiH₃)₂–H", "note": "Associative. Its record lists a doubt.", "ωB97M-V": 80.4, "PBE0-D3(BJ)": 83.3, "r²SCAN-D4": 73.2, "LC-ωPBE-D3(BJ)": 86.8, "CCSD(T)": 92.4, "ωB97M-V in C-PCM": 83.9}, {"member": "GeH(GeH₃)₂–H", "note": "Direct.", "ωB97M-V": 134.6, "PBE0-D3(BJ)": 133.9, "r²SCAN-D4": 120.9, "LC-ωPBE-D3(BJ)": 142.9, "ωB97M-V in C-PCM": 140.4}], "agreement": {"margin": 4.0, "all methods": {"on_each_member's_sign": {"agree": 2, "disagree": 0}, "on_each_pair's_order": {"agree": 1, "disagree": 0}}, "PBE0-D3(BJ) against ωB97M-V": {"on_each_member's_sign": {"agree": 2, "disagree": 0}, "on_each_pair's_order": {"agree": 1, "disagree": 0}, "mean_difference": 1.1, "mean_absolute_difference_as_percent_of_the_mean_size": 1.7, "mean_absolute_difference_in_changes_between_members_as_percent_of_their_mean_size": 6.6}, "r²SCAN-D4 against ωB97M-V": {"on_each_member's_sign": {"agree": 2, "disagree": 0}, "on_each_pair's_order": {"agree": 1, "disagree": 0}, "mean_difference": -10.4, "mean_absolute_difference_as_percent_of_the_mean_size": 9.7, "mean_absolute_difference_in_changes_between_members_as_percent_of_their_mean_size": 12.0}, "LC-ωPBE-D3(BJ) against ωB97M-V": {"on_each_member's_sign": {"agree": 2, "disagree": 0}, "on_each_pair's_order": {"agree": 1, "disagree": 0}, "mean_difference": 7.35, "mean_absolute_difference_as_percent_of_the_mean_size": 6.8, "mean_absolute_difference_in_changes_between_members_as_percent_of_their_mean_size": 3.5}, "ωB97M-V in C-PCM against ωB97M-V": {"on_each_member's_sign": {"agree": 2, "disagree": 0}, "on_each_pair's_order": {"agree": 1, "disagree": 0}, "mean_difference": 4.65, "mean_absolute_difference_as_percent_of_the_mean_size": 4.3, "mean_absolute_difference_in_changes_between_members_as_percent_of_their_mean_size": 4.2}}}, {"quantity": "the path's highest free energy above the separate reactants at 25 °C, in kJ/mol", "methods_and_checks": ["Each cluster is a free molecule, whose name gives the bond that breaks after a dash, or as atoms 1 and 2 of its SMILES, and one step's rate isn't a film's etch rate. The functionals' values are def2-TZVPD single points by PySCF 2.15.1, in SMD water unless another continuum is named, on B3LYP-D4's structures, which a learned potential proposed, and with B3LYP-D4's vibrations. Any CCSD(T) is Psi4 1.11's DLPNO, with MP2's correction to the basis limit and ωB97M-V's solvation. The separate reactants are the cluster alone, and the etchant with its waters, each at 1 mol/L but for water, which is pure. Every method's barrier is along the path whose top is the lowest found by ωB97M-V, though it may start from a minimum beside that path, and every method's highest free energy is on that same path, which needn't be the lowest by the other methods. These calculations missed their check against measurements. ωB97M-V's barriers are 13 kJ/mol (17%) off on average for molecules in water, and order 49 of 53 clearly different pairs rightly, but its differences are about as far off as the measured ones are large. Against films' etch rates it's 27 kJ/mol (30%) off for Si, Ge and their compounds, and 44 (54%) too low for metals' oxides. It orders only 24 of 35 clear pairs of films rightly, and wrongly makes nitride faster than silica in dilute HF, and Ge slower than Si in H₂O₂.", "The continuum alone hydrates a small ion too weakly, so with few waters the separate reactants lie too high, by tens of kJ/mol where there are none, and the levels above them are too low. The barrier can still be much higher, with so little water to carry a proton or hydrate the group that leaves."], "members": [{"member": "SiH(SiH₃)₂–H", "ωB97M-V": 80.4, "PBE0-D3(BJ)": 83.3, "r²SCAN-D4": 73.2, "LC-ωPBE-D3(BJ)": 86.8, "CCSD(T)": 92.4, "ωB97M-V in C-PCM": 83.9}, {"member": "GeH(GeH₃)₂–H", "ωB97M-V": 134.6, "PBE0-D3(BJ)": 133.9, "r²SCAN-D4": 120.9, "LC-ωPBE-D3(BJ)": 142.9, "ωB97M-V in C-PCM": 140.4}], "agreement": {"margin": 4.0, "all methods": {"on_each_member's_sign": {"agree": 2, "disagree": 0}, "on_each_pair's_order": {"agree": 1, "disagree": 0}}, "PBE0-D3(BJ) against ωB97M-V": {"on_each_member's_sign": {"agree": 2, "disagree": 0}, "on_each_pair's_order": {"agree": 1, "disagree": 0}, "mean_difference": 1.1, "mean_absolute_difference_as_percent_of_the_mean_size": 1.7, "mean_absolute_difference_in_changes_between_members_as_percent_of_their_mean_size": 6.6}, "r²SCAN-D4 against ωB97M-V": {"on_each_member's_sign": {"agree": 2, "disagree": 0}, "on_each_pair's_order": {"agree": 1, "disagree": 0}, "mean_difference": -10.4, "mean_absolute_difference_as_percent_of_the_mean_size": 9.7, "mean_absolute_difference_in_changes_between_members_as_percent_of_their_mean_size": 12.0}, "LC-ωPBE-D3(BJ) against ωB97M-V": {"on_each_member's_sign": {"agree": 2, "disagree": 0}, "on_each_pair's_order": {"agree": 1, "disagree": 0}, "mean_difference": 7.35, "mean_absolute_difference_as_percent_of_the_mean_size": 6.8, "mean_absolute_difference_in_changes_between_members_as_percent_of_their_mean_size": 3.5}, "ωB97M-V in C-PCM against ωB97M-V": {"on_each_member's_sign": {"agree": 2, "disagree": 0}, "on_each_pair's_order": {"agree": 1, "disagree": 0}, "mean_difference": 4.65, "mean_absolute_difference_as_percent_of_the_mean_size": 4.3, "mean_absolute_difference_in_changes_between_members_as_percent_of_their_mean_size": 4.2}}}]}